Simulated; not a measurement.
{"formula": "GaRhS3", "space_group": "Pnma", "property": "orbital make-up of the electronic states", "method": {"name": "r²SCAN, with Löwdin's projections of the states", "program": "our DFT code", "known_error": "In our tests on 61 crystals, our DFT code and VASP agreed within 0.05 eV on a centre and 1 point on a share nine times in ten, but another choice of orbitals often changes a share by 10 to 60% of itself, and typically moves a centre by 0.1 eV, or by 0.3 for an early metal's d and 0.7 for a metal's p."}, "notes": ["Our DFT code projects the states on free atoms' orbitals, made orthogonal by Löwdin's method, and our own script averages over energy, so counts and shares are approximate.", "A shell's centre is the mean energy of the middle 80% of its filled states, over all its element's atoms, and its marks are the means around their 10% and 90% points. Its count includes its share of the bonds, so a formally empty shell has one too.", "Energies are from the valence-band top, and states are counted down to −12 eV, or −17 for Ga 4s, Ga 4p and S 3p. A shell may have gaps between its marks, so its centre is a mean and needn't be a level. Weight in a distant band can pull a mark far out, and the centre too.", "The shares of the highest filled and the lowest empty state are means over any states that are degenerate with them. Those within 0.3 eV can differ, since a flatter band nearby can outweigh that state.", "The rest of the states lies in shells that aren't named, such as most elements' outer s, or in no orbital, as between the atoms. Most metals' empty p shells aren't projected on, so their neighbours' counts and shares take in part of that weight.", "The remaining notes are on the crystal's structure and ground state.", "The gap in r²SCAN is typically 20 to 30% too narrow, by our tests."], "values": {"filled_shells": {"Ga 4s": {"electrons_per_atom": 1.0, "centre_eV": -7.55, "lower_mark_eV": -13.8, "upper_mark_eV": -2.5}, "Ga 4p": {"electrons_per_atom": 1.6, "centre_eV": null, "lower_mark_eV": null, "upper_mark_eV": -1.8}, "Rh 4d": {"electrons_per_atom": 7.8, "centre_eV": -2.31, "lower_mark_eV": -4.9, "upper_mark_eV": -0.6}, "S 3p": {"electrons_per_atom": 4.5, "centre_eV": -3.1, "lower_mark_eV": -5.8, "upper_mark_eV": -0.7}}, "shares_within_0.3_eV_of_the_valence_band_top_percent": {"S 3p": 51, "Rh 4d": 45, "Ga 4p": 1, "the rest": 2}, "shares_within_0.3_eV_of_the_conduction_band_bottom_percent": {"Rh 4d": 44, "S 3p": 37, "Ga 4p": 6, "Ga 4s": 2, "the rest": 12}, "shares_of_the_highest_filled_state_percent": {"Rh 4d": 57, "S 3p": 37, "Ga 4p": 2, "Ga 4s": 1, "the rest": 3}, "shares_of_the_lowest_empty_state_percent": {"Rh 4d": 43, "S 3p": 35, "Ga 4p": 9, "Ga 4s": 1, "the rest": 12}}, "structure": {"cell": {"a": 9.698, "b": 3.613, "c": 11.928}, "sites": [["Ga", "4c", 0.2435, 0.25, 0.204], ["Rh", "4c", 0.4058, 0.25, 0.8928], ["S", "4c", 0.2586, 0.25, 0.3941], ["S", "4c", 0.3997, 0.25, 0.6901], ["S", "4c", 0.4351, 0.25, 0.0913]], "relaxed_in": "r²SCAN", "starting_structure": "a guess, made by putting other elements into another crystal's structure, and relaxing or resizing it with learned potentials"}, "ground_state": {"method": "r²SCAN", "program": "our DFT code", "energy_above_hull_meV_per_atom": 0, "magnetic_order": "none"}, "notes_on_the_results": {"notes": ["Part of Ga 4p lies far down, among the s bands, which pull its lower mark down to −13.5 eV, and can pull its centre too, which comes out at −6.79 eV, so neither is given as a value."]}, "run_times": {"this_property": ["Our DFT code, r²SCAN single point with density of states (20 atoms, 63 k-points, 450-point k-mesh for the density of states): 35 s on 16 vCPUs (AMD EPYC)."]}}